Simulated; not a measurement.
{"series": "Tensile strength of the Σ9 (221)[1-10] symmetric tilt boundary of Cu (fcc) with guests, at 2.6 atoms per nm²", "what_changes": "the guest", "about": "These values are gathered from the members' own records, and the series may have further members that aren't given here. A pair of members is compared in the methods that have both. The methods disagree on it if two put it in opposite orders, each by more than any stated margin, and it's otherwise too close to tell if one is within that margin. Signs are counted likewise. A percentage is null where the mean size is within the margin. Agreement between methods doesn't show that they're right.", "quantities": [{"quantity": "the ideal tensile strength, in GPa", "methods_and_checks": ["Plane-wave PAW DFT in VASP 6.6.1 (our patched build, which its runs name), at 0 K, without vibrations or spin–orbit coupling. A periodic bicrystal is stretched along its boundaries' normal, with its width held at the bulk's and no shear strain, and its atoms are relaxed at each step. The strength is the highest normal stress on that path. r²SCAN, PBEsol and RPBE each have a path of their own, on their own lattice and with their own random shaking. The cell is too small for a crack or a dislocation to start locally, so this is an ideal strength, far above a real one. In our tests, other shaking and a finer k-mesh changed 15 strengths of six boundaries by a median 2%, but one by over 10% (Cu with Bi), and moved Cu's stresses before the peak by up to 9% of its strength, and Al's by about 5%. Merely rerunning an Ir boundary that rearranges changed its strength by up to 12%. Doubling the cell's narrow side lowered the strength of Mo's Σ5 (310) by 11%, and made the Σ3 (111) of Mo and W give way sooner too, but didn't change that of NiAl's Σ5 (310). A second code, our DFT code, with the unstretched cell's height and shear relaxed, gave seven r²SCAN strengths from 5% lower to 0.5% higher. This sort passed its lab check, of the sign of a guest's effect in metals, but with no margin. By the median of two or three boundaries, r²SCAN had the right sign for 36 of 37 pairs of guest and metal that mechanical tests find embrittled, and for 4 of 6 that they find strengthened. Three of those six changes are within 2% of zero, and it wrongly has Th weaken Ir by about 30%. Two more pairs had too few values. Most of the measurements are loose, and the strengths' sizes are unchecked."], "members": [{"member": "O as an interstitial", "note": "In r²SCAN, the boundary with O has a step that didn't converge, so its highest stress is less sure. In PBEsol, the boundary with O gave way in part before its highest stress, so that is a rearranged structure's, and may depend much on the steps and the shaking.", "r²SCAN": 12.4, "PBEsol": 14.7, "RPBE": 9.7}, {"member": "S in place of Cu", "note": "At its highest point in RPBE the fixed cell also bears a shear stress, of up to 10% of its strength, so grains that were free to slide might give another value. In RPBE, the boundary with S has a step that didn't converge, so its highest stress is less sure. In RPBE, the boundary with S gave way in part before its highest stress, so that is a rearranged structure's, and may depend much on the steps and the shaking.", "r²SCAN": 11.9, "PBEsol": 13.4, "RPBE": 9.2}, {"member": "Se in place of Cu", "r²SCAN": 12.5, "PBEsol": 13.4, "RPBE": 9.4}, {"member": "Sb in place of Cu", "r²SCAN": 12.9, "PBEsol": 14.7, "RPBE": 10.1}, {"member": "Te in place of Cu", "note": "In r²SCAN, the boundary with Te has a step that didn't converge, so its highest stress is less sure. In r²SCAN, the boundary with Te gave way in part before its highest stress, so that is a rearranged structure's, and may depend much on the steps and the shaking.", "r²SCAN": 10.4, "PBEsol": 11.3, "RPBE": 7.7}, {"member": "Pb in place of Cu", "note": "In r²SCAN, PBEsol and RPBE, the boundary with Pb gave way in part before its highest stress, so that is a rearranged structure's, and may depend much on the steps and the shaking.", "r²SCAN": 11.6, "PBEsol": 14.8, "RPBE": 8.4}, {"member": "Bi in place of Cu", "note": "In r²SCAN, the boundary with Bi has a step that didn't converge, so its highest stress is less sure. In r²SCAN, PBEsol and RPBE, the boundary with Bi gave way in part before its highest stress, so that is a rearranged structure's, and may depend much on the steps and the shaking.", "r²SCAN": 10.0, "PBEsol": 15.2, "RPBE": 8.3}], "agreement": {"margin": 0.8, "all methods": {"on_each_member's_sign": {"agree": 7, "disagree": 0}, "on_each_pair's_order": {"agree": 5, "disagree": 3, "too_close_to_tell": 13}}, "PBEsol against r²SCAN": {"on_each_member's_sign": {"agree": 7, "disagree": 0}, "on_each_pair's_order": {"agree": 6, "disagree": 3, "too_close_to_tell": 12}, "mean_difference": 2.26, "mean_absolute_difference_as_percent_of_the_mean_size": 19.3, "mean_absolute_difference_in_changes_between_members_as_percent_of_their_mean_size": 133.6}, "RPBE against r²SCAN": {"on_each_member's_sign": {"agree": 7, "disagree": 0}, "on_each_pair's_order": {"agree": 11, "disagree": 0, "too_close_to_tell": 10}, "mean_difference": -2.7, "mean_absolute_difference_as_percent_of_the_mean_size": 23.1, "mean_absolute_difference_in_changes_between_members_as_percent_of_their_mean_size": 39.4}}}, {"quantity": "its change from that of the clean boundary, in per cent", "methods_and_checks": ["Plane-wave PAW DFT in VASP 6.6.1 (our patched build, which its runs name), at 0 K, without vibrations or spin–orbit coupling. A periodic bicrystal is stretched along its boundaries' normal, with its width held at the bulk's and no shear strain, and its atoms are relaxed at each step. The strength is the highest normal stress on that path. r²SCAN, PBEsol and RPBE each have a path of their own, on their own lattice and with their own random shaking. The cell is too small for a crack or a dislocation to start locally, so this is an ideal strength, far above a real one. In our tests, other shaking and a finer k-mesh changed 15 strengths of six boundaries by a median 2%, but one by over 10% (Cu with Bi), and moved Cu's stresses before the peak by up to 9% of its strength, and Al's by about 5%. Merely rerunning an Ir boundary that rearranges changed its strength by up to 12%. Doubling the cell's narrow side lowered the strength of Mo's Σ5 (310) by 11%, and made the Σ3 (111) of Mo and W give way sooner too, but didn't change that of NiAl's Σ5 (310). A second code, our DFT code, with the unstretched cell's height and shear relaxed, gave seven r²SCAN strengths from 5% lower to 0.5% higher. This sort passed its lab check, of the sign of a guest's effect in metals, but with no margin. By the median of two or three boundaries, r²SCAN had the right sign for 36 of 37 pairs of guest and metal that mechanical tests find embrittled, and for 4 of 6 that they find strengthened. Three of those six changes are within 2% of zero, and it wrongly has Th weaken Ir by about 30%. Two more pairs had too few values. Most of the measurements are loose, and the strengths' sizes are unchecked."], "members": [{"member": "O as an interstitial", "note": "In r²SCAN, the boundary with O has a step that didn't converge, so its highest stress is less sure. In PBEsol, the boundary with O gave way in part before its highest stress, so that is a rearranged structure's, and may depend much on the steps and the shaking.", "r²SCAN": -19.2, "PBEsol": -11.5, "RPBE": -19.0}, {"member": "S in place of Cu", "note": "At its highest point in RPBE the fixed cell also bears a shear stress, of up to 10% of its strength, so grains that were free to slide might give another value. In RPBE, the boundary with S has a step that didn't converge, so its highest stress is less sure. In RPBE, the boundary with S gave way in part before its highest stress, so that is a rearranged structure's, and may depend much on the steps and the shaking.", "r²SCAN": -22.3, "PBEsol": -19.3, "RPBE": -22.5}, {"member": "Se in place of Cu", "r²SCAN": -18.6, "PBEsol": -19.4, "RPBE": -20.9}, {"member": "Sb in place of Cu", "r²SCAN": -15.8, "PBEsol": -11.7, "RPBE": -14.8}, {"member": "Te in place of Cu", "note": "In r²SCAN, the boundary with Te has a step that didn't converge, so its highest stress is less sure. In r²SCAN, the boundary with Te gave way in part before its highest stress, so that is a rearranged structure's, and may depend much on the steps and the shaking.", "r²SCAN": -32.1, "PBEsol": -31.9, "RPBE": -35.3}, {"member": "Pb in place of Cu", "note": "In r²SCAN, PBEsol and RPBE, the boundary with Pb gave way in part before its highest stress, so that is a rearranged structure's, and may depend much on the steps and the shaking.", "r²SCAN": -24.4, "PBEsol": -11.0, "RPBE": -29.1}, {"member": "Bi in place of Cu", "note": "In r²SCAN, the boundary with Bi has a step that didn't converge, so its highest stress is less sure. In r²SCAN, PBEsol and RPBE, the boundary with Bi gave way in part before its highest stress, so that is a rearranged structure's, and may depend much on the steps and the shaking.", "r²SCAN": -34.6, "PBEsol": -8.6, "RPBE": -30.1}], "agreement": {"margin": 10.0, "all methods": {"on_each_member's_sign": {"agree": 6, "disagree": 0, "too_close_to_tell": 1}, "on_each_pair's_order": {"agree": 3, "disagree": 2, "too_close_to_tell": 16}}, "PBEsol against r²SCAN": {"on_each_member's_sign": {"agree": 6, "disagree": 0, "too_close_to_tell": 1}, "on_each_pair's_order": {"agree": 3, "disagree": 2, "too_close_to_tell": 16}, "mean_difference": 7.66, "mean_absolute_difference_as_percent_of_the_mean_size": 33.1, "mean_absolute_difference_in_changes_between_members_as_percent_of_their_mean_size": null}, "RPBE against r²SCAN": {"on_each_member's_sign": {"agree": 7, "disagree": 0}, "on_each_pair's_order": {"agree": 5, "disagree": 0, "too_close_to_tell": 16}, "mean_difference": -0.671, "mean_absolute_difference_as_percent_of_the_mean_size": 9.6, "mean_absolute_difference_in_changes_between_members_as_percent_of_their_mean_size": null}}}]}